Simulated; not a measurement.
{"material": "P-3m1 Ag₂F(01-11) on I4₁/amd HfSiO₄(100)", "family": "metals on semiconductors and insulators", "design": {"substrate": "HfSiO4", "film": "Ag2F", "fit": 1}, "method": "One abrupt interface between two stoichiometric slabs in vacuum, at 0 K, with the film strained to the substrate. Indices are on the axes of each space group's standard setting. Each crystal was relaxed beforehand in r²SCAN+rVV10 in VASP. The learned potential PET-MAD ranked its faces and endings, and with D3 chose the arrangement, and but for magnetic metals and some other magnets set the film's thinning and inner displacements and each slab's far face, which DFT holds as they are. r²SCAN+rVV10 in our DFT code (PAW, 480 eV, dipole correction) relaxed up to 6 Å on each side of the interface, and the same atoms of each slab alone, for up to three pairs of endings. The values are those of the pair with the highest work of separation less the cost of its two cuts, which is the potential's less what the bare slabs gain in DFT. Band edges are those of the unstrained bulk crystals in HSE06, plus any spin–orbit shift from r²SCAN in VASP, lined up by the atoms' potentials in each slab's middle, and followed to the interface along any field there.", "check_against_measurements": {"summary": "The barriers were compared with published measurements on 249 pairs, whatever face was measured and with a pair's two barriers related by its measured gap, and were 0.45 eV off for electrons and 0.53 for holes (root mean square), with the largest misses on wide gaps. Their differences between two substrates under one metal beat predicting none, though for electrons only narrowly without the gaps of over 5 eV, but those between two metals on one substrate didn't: they were 0.44 eV off against 0.38, though 70% of those measured at 0.2 eV or more had the right sign. The works were compared with those of 62 pairs, mostly from liquid drops on ceramics or glass and then raised by 28% (the median by which the solid metals' calculated surface energies exceed their liquids' measured surface tensions), and were 0.76 J/m² too high on average, most of all on nitrides, SiC and diamond, and their differences were worse than predicting none (1.04 against 0.54 J/m²). The dipole is unchecked. Where two metals' barriers were calculated to differ by 0.65 eV or more, the measured difference was typically a third of that, so a ranking of metals is the calculation's, and may not hold in real contacts. The 25 electron barriers that were calculated at 0.6 eV or less, with 1.5 eV or more for holes, were 0.5 eV too low on average. About a fifth of the library was added after this comparison: most of its magnets, ordered alloys and semimetals, every crystal of over 24 atoms, and those with Pr, Nd or a noble gas. Eleven electron barriers with those metals, seven of them Cr's, were then 0.77 eV off, or 0.43 without Cr on BN, which was 2.2 eV too low. Three more were stopped unfinished.", "properties": {"electron barrier": {"bar": "missed, with an error in a change of substrate of 0.63 eV, against a bar of 0.40 and 1.31 for predicting no change", "least_change_taken_as_resolved": "0.65 eV"}, "hole barrier": {"bar": "missed, with an error in a change of substrate of 0.80 eV, against a bar of 0.40 and 1.71 for predicting no change", "least_change_taken_as_resolved": "0.8 eV"}}, "failed": {"a barrier's change between two metals on one substrate": "an error of 0.44 eV, against a bar of 0.40 and 0.38 for predicting no change", "work of separation": "an error in a change of 1.04 J/m², against a bar of 0.45 and 0.54 for predicting no change"}}, "known_limit": "Against measurements of liquid metals on crystals with a gap, this method's works of separation did worse than predicting no change. They are those of ideal, clean faces, and can be many times the measured ones, above all on diamond, SiC and nitrides.", "warnings": ["Nothing tests how far the two crystals would react in time, or whether this interface could be grown. Other faces, endings or oxygen contents can give very different values."], "caution": "Some of these results are doubtful; see the notes after them.", "substrate": {"formula": "HfSiO4", "space_group": "I4_1/amd", "lattice_lengths_A": [6.557, 6.557, 5.963], "face": "(100)", "cells_in_the_ending": 1, "outer_planes_before_relaxing": "O₂, Hf₂Si₂O₄ at 1.2 Å, O₂ at 2.4 Å", "on_the_relaxed_bare_face": "each element's outermost atom lies at a depth of 0.0 Å for O, 1.1 Å for Si and 1.2 Å for Hf", "hse06_gap_eV": 7.29, "r2scan_rvv10_gap_without_spin_orbit_coupling_eV": 6.06, "spin_orbit_coupling_included": true, "bare_ionisation_energy_eV": 9.16, "bare_electron_affinity_eV": 1.87}, "film": {"formula": "Ag2F", "space_group": "P-3m1", "lattice_lengths_A": [2.97, 2.97, 5.714], "face": "(01-11)", "cells_in_the_ending": 1, "outer_planes_before_relaxing": "Ag₂F, Ag₂F at 2.4 Å", "on_the_relaxed_bare_face": "each element's outermost atom lies at a depth of 0.0 Å for F and 0.0 Å for Ag", "note": "The lattice lengths are the unstrained crystal's, and the bare levels the strained film's.", "bare_work_function_eV": 4.73}, "fit": "4 cells of Ag₂F(01-11) on 2 of HfSiO₄(100), with [2-1-10] along [001], in 78.2 Å² and 204 atoms; the film is strained by +4.6% and +0.4% in the plane and −3.5% along its normal", "values": {"electron_barrier_eV": 3.6, "hole_barrier_eV": 3.69, "work_of_separation_J_per_m2": 1.08, "shortest_distance_across_A": 2.04, "interface_dipole_eV": -0.73}, "standard_errors": {}, "definitions": {"electron_barrier_eV": "The substrate's conduction edge less the Fermi level.", "hole_barrier_eV": "The Fermi level less the substrate's valence edge.", "work_of_separation_J_per_m2": "The energy to part the interface into two relaxed slabs, with the film still strained.", "shortest_distance_across_A": "The shortest distance between an atom of the substrate and one of the film.", "interface_dipole_eV": "How far joining raises the film's levels against the substrate's, from where a common vacuum level puts them."}, "search": ["the learned potential PET-MAD, with D3's dispersion, relaxed 32 placings, and has a work of separation of 1.11 J/m² for this one", "HfSiO₄ ends, before relaxing and in one cell of its face, in O₂, Hf₂Si₂O₄ at 1.2 Å, O₂ at 2.4 Å", "Ag₂F ends, before relaxing and in one cell of its face, in Ag₂F, Ag₂F at 2.4 Å"], "other_endings": [], "bonding": "shortest distance across 2.04 Å (F–Hf, the film's atom first); contacts within 1.17 times their covalent radii and 0.7 Å of both atoms' shortest: F–Hf 2.6 per nm² at 2.04–2.05 Å, Ag–O 5.1 per nm² at 2.23–2.36 Å, Ag–Hf 2.6 per nm² at 3.36–3.68 Å", "structure": {"cell_A": [[5.963, 0.0, 0.0], [0.0, 13.114, 0.0], [0.0, 0.0, 43.2]], "symbols": "O O Hf Hf Si Si O O O O O O O O Hf Hf Si Si O O O O O O O O Hf Hf Si Si O O O O O O O O Hf Hf Si Si O O O O O O O O Hf Hf Si Si O O O O O O O O Hf Hf Si Si O O O O O O O O Hf Hf Si Si O O O O O O O O Hf Hf Si Si O O O O O O O O Hf Hf Si Si O O O O O O O O Hf Hf Si Si O O O O O O O O Hf Hf Si Si O O O O O O O O Hf Hf Si Si O O O O O O Ag F Ag Ag F Ag Ag F Ag Ag F Ag Ag F Ag Ag F Ag Ag F Ag Ag F Ag Ag F Ag Ag F Ag Ag F Ag Ag F Ag Ag F Ag Ag F Ag Ag F Ag Ag F Ag Ag F Ag Ag F Ag Ag F Ag Ag F Ag", "substrate_atoms": 144, "positions_from_the_learned_potential_A": [[4.72, 3.28, 6.53], [5.71, 0.0, 6.53], [1.42, 13.11, 7.77], [3.05, 3.28, 7.77], [5.93, 3.28, 7.59], [4.51, 13.11, 7.59], [1.11, 2.09, 7.59], [3.36, 1.18, 7.59], [1.11, 4.46, 7.59], [3.36, 5.37, 7.59], [5.49, 13.11, 8.94], [4.95, 3.28, 8.94], [1.88, 6.56, 9.79], [2.59, 3.28, 9.79], [4.49, 3.28, 10.99], [5.94, 6.56, 10.99], [2.97, 6.56, 11.0], [1.5, 3.28, 11.0], [4.04, 5.34, 11.0], [0.43, 4.49, 11.0], [4.04, 1.21, 11.0], [0.43, 2.06, 11.0], [2.57, 3.28, 12.22], [1.9, 6.56, 12.22], [4.89, 3.28, 13.07], [5.55, 6.56, 13.07], [1.49, 6.56, 14.28], [2.98, 3.28, 14.28], [0.0, 3.28, 14.28], [4.47, 6.56, 14.28], [1.08, 2.07, 14.28], [3.4, 1.21, 14.28], [1.08, 4.49, 14.28], [3.4, 5.34, 14.28], [5.55, 0.0, 15.49], [4.89, 3.28, 15.49], [1.9, 6.56, 16.35], [2.57, 3.28, 16.35], [4.47, 3.28, 17.56], [0.0, 6.56, 17.56], [2.98, 6.56, 17.56], [1.49, 3.28, 17.56], [4.06, 5.34, 17.56], [0.41, 4.49, 17.56], [4.06, 1.21, 17.56], [0.41, 2.07, 17.56], [2.57, 3.28, 18.77], [1.9, 6.56, 18.77], [4.89, 3.28, 19.62], [5.55, 6.56, 19.62], [1.5, 6.56, 20.84], [2.97, 3.28, 20.82], [0.01, 3.28, 20.81], [4.49, 6.56, 20.86], [1.08, 2.07, 20.83], [3.42, 1.22, 20.85], [1.08, 4.49, 20.82], [3.42, 5.34, 20.85], [5.58, 0.0, 22.07], [4.9, 3.28, 22.04], [1.93, 6.55, 22.91], [2.53, 3.27, 22.9], [4.48, 3.3, 24.02], [0.07, 0.01, 24.17], [3.0, 0.02, 24.17], [1.55, 3.29, 24.21], [4.08, 5.35, 24.08], [0.43, 4.49, 24.28], [4.12, 1.22, 24.15], [0.42, 2.12, 24.27], [2.75, 3.3, 25.3], [1.9, 0.09, 25.33], [4.72, 9.83, 6.53], [5.71, 6.56, 6.53], [1.42, 6.56, 7.77], [3.05, 9.83, 7.77], [5.93, 9.83, 7.59], [4.51, 6.55, 7.59], [1.11, 8.65, 7.59], [3.36, 7.74, 7.59], [1.11, 11.02, 7.59], [3.36, 11.93, 7.59], [5.49, 6.56, 8.94], [4.95, 9.84, 8.94], [1.88, 13.11, 9.79], [2.59, 9.84, 9.79], [4.49, 9.84, 10.99], [5.94, 13.11, 10.99], [2.97, 13.11, 11.0], [1.5, 9.83, 11.0], [4.04, 11.9, 11.0], [0.43, 11.05, 11.0], [4.04, 7.77, 11.0], [0.43, 8.62, 11.0], [2.57, 9.84, 12.22], [1.9, 13.11, 12.22], [4.89, 9.84, 13.07], [5.55, 13.11, 13.07], [1.49, 13.11, 14.28], [2.98, 9.84, 14.28], [0.0, 9.84, 14.28], [4.47, 13.11, 14.28], [1.08, 8.62, 14.28], [3.4, 7.77, 14.28], [1.08, 11.05, 14.28], [3.4, 11.9, 14.28], [5.55, 6.56, 15.49], [4.89, 9.84, 15.49], [1.9, 13.11, 16.35], [2.57, 9.84, 16.35], [4.47, 9.84, 17.56], [0.0, 13.11, 17.56], [2.98, 13.11, 17.56], [1.49, 9.84, 17.56], [4.06, 11.9, 17.56], [0.41, 11.05, 17.56], [4.06, 7.77, 17.56], [0.41, 8.62, 17.56], [2.57, 9.84, 18.77], [1.9, 13.11, 18.77], [4.89, 9.84, 19.62], [5.55, 13.11, 19.62], [1.51, 0.0, 20.85], [2.97, 9.84, 20.82], [0.01, 9.84, 20.81], [4.49, 13.11, 20.86], [1.08, 8.63, 20.83], [3.42, 7.77, 20.86], [1.08, 11.05, 20.83], [3.42, 11.9, 20.85], [5.58, 6.56, 22.07], [4.9, 9.85, 22.04], [1.94, 0.01, 22.92], [2.54, 9.83, 22.91], [4.48, 9.85, 24.01], [0.06, 6.57, 24.17], [3.01, 6.58, 24.13], [1.55, 9.84, 24.22], [4.07, 11.9, 24.12], [0.44, 11.03, 24.24], [4.11, 7.79, 24.09], [0.41, 8.67, 24.26], [2.73, 9.84, 25.34], [1.94, 6.69, 25.32], [0.11, 12.28, 36.6], [4.58, 10.27, 36.67], [0.12, 8.21, 36.47], [4.58, 11.13, 34.37], [0.11, 9.15, 34.25], [4.58, 7.06, 34.18], [0.11, 9.97, 32.08], [4.58, 7.91, 32.0], [0.11, 5.86, 31.91], [4.5, 8.8, 29.77], [0.05, 6.67, 29.64], [0.16, 11.22, 29.62], [0.03, 7.98, 27.57], [1.59, 5.25, 27.56], [4.65, 10.35, 27.37], [4.58, 5.72, 36.6], [3.09, 3.72, 36.67], [4.59, 1.65, 36.47], [3.09, 4.57, 34.37], [4.58, 2.59, 34.25], [3.09, 0.51, 34.18], [4.58, 3.41, 32.08], [3.09, 1.36, 32.0], [4.58, 12.42, 31.91], [3.1, 2.21, 29.84], [4.74, 0.03, 29.7], [4.58, 4.72, 29.63], [4.55, 1.21, 27.61], [5.48, 12.89, 26.15], [3.16, 3.55, 27.47], [3.09, 12.28, 36.6], [1.59, 10.27, 36.67], [3.1, 8.21, 36.47], [1.6, 11.13, 34.37], [3.09, 9.15, 34.25], [1.6, 7.06, 34.18], [3.09, 9.97, 32.08], [1.6, 7.91, 32.0], [3.09, 5.86, 31.91], [1.58, 8.76, 29.79], [3.15, 6.76, 29.56], [3.08, 11.26, 29.7], [2.83, 7.47, 27.31], [5.31, 6.45, 26.11], [1.63, 10.23, 27.39], [1.6, 5.72, 36.6], [0.1, 3.72, 36.67], [1.61, 1.65, 36.47], [0.11, 4.57, 34.37], [1.6, 2.59, 34.25], [0.11, 0.51, 34.18], [1.6, 3.41, 32.08], [0.11, 1.36, 32.0], [1.6, 12.42, 31.91], [0.14, 2.19, 29.79], [1.62, 0.17, 29.68], [1.61, 4.71, 29.73], [1.64, 1.02, 27.4], [3.16, 12.09, 27.56], [0.06, 3.58, 27.39]], "relaxed_positions_A": [[4.72, 3.28, 6.53], [5.71, 0.0, 6.53], [1.42, 13.11, 7.77], [3.05, 3.28, 7.77], [5.93, 3.28, 7.59], [4.51, 13.11, 7.59], [1.11, 2.09, 7.59], [3.36, 1.18, 7.59], [1.11, 4.46, 7.59], [3.36, 5.37, 7.59], [5.49, 13.11, 8.94], [4.95, 3.28, 8.94], [1.88, 6.56, 9.79], [2.59, 3.28, 9.79], [4.49, 3.28, 10.99], [5.94, 6.56, 10.99], [2.97, 6.56, 11.0], [1.5, 3.28, 11.0], [4.04, 5.34, 11.0], [0.43, 4.49, 11.0], [4.04, 1.21, 11.0], [0.43, 2.06, 11.0], [2.57, 3.28, 12.22], [1.9, 6.56, 12.22], [4.89, 3.28, 13.07], [5.55, 6.56, 13.07], [1.49, 6.56, 14.28], [2.98, 3.28, 14.28], [0.0, 3.28, 14.28], [4.47, 6.56, 14.28], [1.08, 2.07, 14.28], [3.4, 1.21, 14.28], [1.08, 4.49, 14.28], [3.4, 5.34, 14.28], [5.55, 0.0, 15.49], [4.89, 3.28, 15.49], [1.9, 6.56, 16.35], [2.57, 3.28, 16.35], [4.47, 3.28, 17.56], [0.0, 6.56, 17.56], [2.98, 6.56, 17.56], [1.49, 3.28, 17.56], [4.06, 5.34, 17.56], [0.41, 4.49, 17.56], [4.06, 1.21, 17.56], [0.41, 2.07, 17.56], [2.57, 3.28, 18.77], [1.9, 6.56, 18.77], [4.89, 3.28, 19.62], [5.55, 6.56, 19.62], [1.5, 6.55, 20.85], [2.97, 3.28, 20.83], [0.01, 3.28, 20.82], [4.49, 6.55, 20.86], [1.08, 2.06, 20.82], [3.42, 1.22, 20.85], [1.08, 4.49, 20.83], [3.41, 5.34, 20.84], [5.58, -0.0, 22.07], [4.9, 3.27, 22.04], [1.93, 6.54, 22.9], [2.53, 3.27, 22.89], [4.48, 3.29, 24.03], [0.07, 0.0, 24.17], [3.0, 0.01, 24.17], [1.55, 3.29, 24.2], [4.08, 5.34, 24.07], [0.43, 4.48, 24.27], [4.12, 1.21, 24.15], [0.41, 2.11, 24.25], [2.74, 3.29, 25.29], [1.89, 0.09, 25.32], [4.72, 9.83, 6.53], [5.71, 6.56, 6.53], [1.42, 6.56, 7.77], [3.05, 9.83, 7.77], [5.93, 9.83, 7.59], [4.51, 6.55, 7.59], [1.11, 8.65, 7.59], [3.36, 7.74, 7.59], [1.11, 11.02, 7.59], [3.36, 11.93, 7.59], [5.49, 6.56, 8.94], [4.95, 9.84, 8.94], [1.88, 13.11, 9.79], [2.59, 9.84, 9.79], [4.49, 9.84, 10.99], [5.94, 13.11, 10.99], [2.97, 13.11, 11.0], [1.5, 9.83, 11.0], [4.04, 11.9, 11.0], [0.43, 11.05, 11.0], [4.04, 7.77, 11.0], [0.43, 8.62, 11.0], [2.57, 9.84, 12.22], [1.9, 13.11, 12.22], [4.89, 9.84, 13.07], [5.55, 13.11, 13.07], [1.49, 13.11, 14.28], [2.98, 9.84, 14.28], [0.0, 9.84, 14.28], [4.47, 13.11, 14.28], [1.08, 8.62, 14.28], [3.4, 7.77, 14.28], [1.08, 11.05, 14.28], [3.4, 11.9, 14.28], [5.55, 6.56, 15.49], [4.89, 9.84, 15.49], [1.9, 13.11, 16.35], [2.57, 9.84, 16.35], [4.47, 9.84, 17.56], [0.0, 13.11, 17.56], [2.98, 13.11, 17.56], [1.49, 9.84, 17.56], [4.06, 11.9, 17.56], [0.41, 11.05, 17.56], [4.06, 7.77, 17.56], [0.41, 8.62, 17.56], [2.57, 9.84, 18.77], [1.9, 13.11, 18.77], [4.89, 9.84, 19.62], [5.55, 13.11, 19.62], [1.51, -0.0, 20.86], [2.97, 9.83, 20.83], [0.01, 9.84, 20.82], [4.49, 13.11, 20.86], [1.08, 8.62, 20.83], [3.42, 7.77, 20.85], [1.08, 11.05, 20.83], [3.41, 11.9, 20.85], [5.58, 6.55, 22.06], [4.9, 9.84, 22.04], [1.95, 0.01, 22.91], [2.55, 9.82, 22.9], [4.49, 9.85, 24.03], [0.06, 6.57, 24.18], [3.01, 6.58, 24.12], [1.56, 9.83, 24.2], [4.07, 11.89, 24.11], [0.44, 11.03, 24.21], [4.12, 7.78, 24.08], [0.41, 8.66, 24.24], [2.72, 9.84, 25.34], [1.94, 6.69, 25.31], [0.1, 12.27, 36.59], [4.56, 10.27, 36.66], [0.1, 8.2, 36.46], [4.57, 11.12, 34.36], [0.09, 9.14, 34.24], [4.57, 7.05, 34.17], [0.1, 9.96, 32.07], [4.57, 7.9, 31.98], [0.1, 5.85, 31.9], [4.47, 8.84, 29.76], [0.05, 6.73, 29.59], [0.14, 11.21, 29.62], [-0.05, 8.05, 27.55], [1.57, 5.3, 27.54], [4.63, 10.43, 27.34], [4.57, 5.71, 36.59], [3.07, 3.71, 36.66], [4.58, 1.64, 36.46], [3.08, 4.56, 34.36], [4.57, 2.58, 34.24], [3.08, 0.5, 34.17], [4.57, 3.4, 32.07], [3.08, 1.35, 31.98], [4.57, 12.41, 31.9], [3.08, 2.23, 29.81], [4.7, 0.08, 29.69], [4.59, 4.7, 29.64], [4.55, 1.24, 27.59], [5.48, 12.87, 26.13], [3.16, 3.6, 27.46], [3.08, 12.27, 36.59], [1.58, 10.27, 36.66], [3.09, 8.2, 36.46], [1.59, 11.12, 34.36], [3.08, 9.14, 34.24], [1.59, 7.05, 34.17], [3.08, 9.96, 32.07], [1.59, 7.9, 31.98], [3.08, 5.85, 31.9], [1.59, 8.79, 29.76], [3.14, 6.76, 29.54], [3.06, 11.28, 29.68], [2.77, 7.51, 27.31], [5.33, 6.43, 26.09], [1.6, 10.29, 27.37], [1.59, 5.71, 36.59], [0.09, 3.71, 36.66], [1.6, 1.64, 36.46], [0.1, 4.56, 34.36], [1.58, 2.58, 34.24], [0.1, 0.5, 34.17], [1.59, 3.4, 32.07], [0.1, 1.35, 31.98], [1.59, 12.41, 31.9], [0.15, 2.23, 29.77], [1.6, 0.17, 29.66], [1.61, 4.72, 29.73], [1.62, 1.08, 27.39], [3.18, 12.2, 27.53], [0.06, 3.59, 27.36]], "largest_force_eV_per_A": 0.065}, "notes_on_the_results": {"warnings": ["The joined cell has rearranged, moving an atom of F in Ag₂F by 1.7 Å, and another search could end elsewhere.", "The crystals have begun to react or mix, and the values include that. These atoms have lost at least half of their shortest bonds to their own crystal, and are bonded to the other: 1 F of Ag₂F (from Ag to Hf)."]}, "run_times": ["structure search with the learned potential PET-MAD and D3 (204 atoms): 718 s on 16 vCPUs (AMD EPYC).", "r²SCAN+rVV10 potentials and edges of a bulk crystal in our DFT code (12 atoms): 7 s on 16 vCPUs (AMD EPYC).", "HSE06 band edges of a bulk crystal in our DFT code (12 atoms): 29 s on 16 vCPUs (Intel Xeon).", "r²SCAN+rVV10 relaxation of a slab in our DFT code, 3 runs (60 to 204 atoms): 105 to 1,076 s each on 16 vCPUs (AMD EPYC, Intel Xeon).", "r²SCAN+rVV10 single point of a slab in our DFT code (204 atoms): 451 s on 60 vCPUs (Intel Xeon).", "r²SCAN+rVV10 single point of a slab in our DFT code, 2 runs (60 to 144 atoms): 94 to 205 s each on 16 vCPUs (AMD EPYC)."]}